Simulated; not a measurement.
{"series": "Pt clusters on Al(111)", "what_changes": "the number of atoms", "about": "These values are gathered from the members' own records, and the series may have further members that aren't given here. A pair of members is compared in the methods that have both. The methods disagree on it if two put it in opposite orders, each by more than any stated margin, and it's otherwise too close to tell if one is within that margin. Signs are counted likewise. A percentage is null where the mean size is within the margin. Agreement between methods doesn't show that they're right.", "quantities": [{"quantity": "heaped less flat, for the whole cluster (positive if flat is lower), in eV", "methods_and_checks": ["Slab DFT in our DFT code, on the lowest flat and heaped clusters that a search with learned potentials and DFT found. Each semilocal method relaxed those, and any hybrid's or VASP's values are single points. A positive binding is a gain. One that breaks or much stretches a bond of the slab counts as reacted, and is used only where no other was found, or where most clusters react. A cluster is heaped if an atom sits on top of others, or stands over 1.2 Å above one and clearly further from the slab, so an upright one counts. Any other is called flat, and can be tilted, puckered or even three-dimensional. Either may be a saddle. This method missed our own marks against measurements. In r²SCAN+rVV10, dimers' binding on metals had a median error of 47% (0.09 eV; always guessing the measured median gives 34%), too strong in 6 of 14, with the right sign in 10 of 11 changes over 0.1 eV. Lone atoms' binding, nearly all on metals, had a median error of 26% (0.53 eV; always guessing the measured median gives 15%), too strong in 21 of 26, with the right sign in 48 of 62 changes over 0.1 eV. Whether the flat cluster of six is the lower gave the observed wetting in 50 of 59 pairs, and wrongly said 'wets' in 9 and 'does not wet' in 0, while guessing that metals alone are wetted gets 50. No nitride, silica or passivated face was among these. The search can miss a form's lowest cluster, and the slab, its mesh or a sheet's cell can be too small. A search of twice the effort from another seed, on 25 random pairs whose surface mostly stays intact, ended over 0.1 eV lower for 8 of 129 structures and as much higher for 1 (by at most 1.2 eV, or 11% of that one's binding against free atoms). It found 6 forms that the first hadn't, and missed 3. With a denser mesh (and a metal one layer thicker) or a wider sheet, the binding per atom of 12 clusters of four against free atoms moved by at most 0.09 eV (2%). Heaped less flat moved by at most 0.11 eV (10% of its mean size), but for one case whose new search missed the lowest heap, by 2.0 eV."], "members": [{"member": "2 atoms", "note": "Its own record lists doubts.", "r²SCAN+rVV10": 3.85, "RPBE": 3.32, "PBEsol": 3.9}, {"member": "3 atoms", "note": "Its own record lists doubts.", "r²SCAN+rVV10": 2.75, "RPBE": 2.41, "PBEsol": 2.82}, {"member": "4 atoms", "note": "A reacted structure lies 2.0 eV lower in r²SCAN+rVV10. Its own record lists doubts.", "r²SCAN+rVV10": 1.89}, {"member": "5 atoms", "note": "A reacted structure lies 3.2 eV lower in r²SCAN+rVV10. Its own record lists doubts.", "r²SCAN+rVV10": 1.6, "RPBE": 1.53, "PBEsol": 1.7}, {"member": "6 atoms", "note": "A reacted structure lies 4.8 eV lower in r²SCAN+rVV10. Its own record lists doubts.", "r²SCAN+rVV10": 1.37}], "agreement": {"margin": 0.05, "all methods": {"on_each_member's_sign": {"agree": 3, "disagree": 0}, "on_each_pair's_order": {"agree": 3, "disagree": 0}}, "RPBE against r²SCAN+rVV10": {"on_each_member's_sign": {"agree": 3, "disagree": 0}, "on_each_pair's_order": {"agree": 3, "disagree": 0}, "mean_difference": -0.313, "mean_absolute_difference_as_percent_of_the_mean_size": 11.5, "mean_absolute_difference_in_changes_between_members_as_percent_of_their_mean_size": 20.4}, "PBEsol against r²SCAN+rVV10": {"on_each_member's_sign": {"agree": 3, "disagree": 0}, "on_each_pair's_order": {"agree": 3, "disagree": 0}, "mean_difference": 0.0733, "mean_absolute_difference_as_percent_of_the_mean_size": 2.7, "mean_absolute_difference_in_changes_between_members_as_percent_of_their_mean_size": 2.2}}}, {"quantity": "binding of the last atom, against a lone adatom, in eV", "methods_and_checks": ["Slab DFT in our DFT code, on the lowest flat and heaped clusters that a search with learned potentials and DFT found. Each semilocal method relaxed those, and any hybrid's or VASP's values are single points. A positive binding is a gain. One that breaks or much stretches a bond of the slab counts as reacted, and is used only where no other was found, or where most clusters react. A cluster is heaped if an atom sits on top of others, or stands over 1.2 Å above one and clearly further from the slab, so an upright one counts. Any other is called flat, and can be tilted, puckered or even three-dimensional. Either may be a saddle. This method missed our own marks against measurements. In r²SCAN+rVV10, dimers' binding on metals had a median error of 47% (0.09 eV; always guessing the measured median gives 34%), too strong in 6 of 14, with the right sign in 10 of 11 changes over 0.1 eV. Lone atoms' binding, nearly all on metals, had a median error of 26% (0.53 eV; always guessing the measured median gives 15%), too strong in 21 of 26, with the right sign in 48 of 62 changes over 0.1 eV. Whether the flat cluster of six is the lower gave the observed wetting in 50 of 59 pairs, and wrongly said 'wets' in 9 and 'does not wet' in 0, while guessing that metals alone are wetted gets 50. No nitride, silica or passivated face was among these. The search can miss a form's lowest cluster, and the slab, its mesh or a sheet's cell can be too small. A search of twice the effort from another seed, on 25 random pairs whose surface mostly stays intact, ended over 0.1 eV lower for 8 of 129 structures and as much higher for 1 (by at most 1.2 eV, or 11% of that one's binding against free atoms). It found 6 forms that the first hadn't, and missed 3. With a denser mesh (and a metal one layer thicker) or a wider sheet, the binding per atom of 12 clusters of four against free atoms moved by at most 0.09 eV (2%). Heaped less flat moved by at most 0.11 eV (10% of its mean size), but for one case whose new search missed the lowest heap, by 2.0 eV."], "members": [{"member": "2 atoms", "note": "Its own record lists doubts.", "r²SCAN+rVV10": 0.12, "RPBE": 0.01, "PBEsol": 0.23}, {"member": "3 atoms", "note": "Its own record lists doubts.", "r²SCAN+rVV10": 0.37, "RPBE": 0.22, "PBEsol": 0.42}, {"member": "4 atoms", "note": "A reacted structure lies 2.0 eV lower in r²SCAN+rVV10. Its own record lists doubts.", "r²SCAN+rVV10": -0.03}, {"member": "5 atoms", "note": "A reacted structure lies 3.2 eV lower in r²SCAN+rVV10. Its own record lists doubts.", "r²SCAN+rVV10": 0.26}, {"member": "6 atoms", "note": "A reacted structure lies 4.8 eV lower in r²SCAN+rVV10. Its own record lists doubts.", "r²SCAN+rVV10": 0.06, "RPBE": -0.24, "PBEsol": 0.02}], "agreement": {"margin": 0.05, "all methods": {"on_each_member's_sign": {"agree": 1, "disagree": 1, "too_close_to_tell": 1}, "on_each_pair's_order": {"agree": 3, "disagree": 0}}, "RPBE against r²SCAN+rVV10": {"on_each_member's_sign": {"agree": 1, "disagree": 1, "too_close_to_tell": 1}, "on_each_pair's_order": {"agree": 3, "disagree": 0}, "mean_difference": -0.187, "mean_absolute_difference_as_percent_of_the_mean_size": 101.8, "mean_absolute_difference_in_changes_between_members_as_percent_of_their_mean_size": 61.3}, "PBEsol against r²SCAN+rVV10": {"on_each_member's_sign": {"agree": 2, "disagree": 0, "too_close_to_tell": 1}, "on_each_pair's_order": {"agree": 3, "disagree": 0}, "mean_difference": 0.04, "mean_absolute_difference_as_percent_of_the_mean_size": 36.4, "mean_absolute_difference_in_changes_between_members_as_percent_of_their_mean_size": 48.4}}}, {"quantity": "energy per atom over the bulk metal, in eV", "methods_and_checks": ["Slab DFT in our DFT code, on the lowest flat and heaped clusters that a search with learned potentials and DFT found. Each semilocal method relaxed those, and any hybrid's or VASP's values are single points. A positive binding is a gain. One that breaks or much stretches a bond of the slab counts as reacted, and is used only where no other was found, or where most clusters react. A cluster is heaped if an atom sits on top of others, or stands over 1.2 Å above one and clearly further from the slab, so an upright one counts. Any other is called flat, and can be tilted, puckered or even three-dimensional. Either may be a saddle. This method missed our own marks against measurements. In r²SCAN+rVV10, dimers' binding on metals had a median error of 47% (0.09 eV; always guessing the measured median gives 34%), too strong in 6 of 14, with the right sign in 10 of 11 changes over 0.1 eV. Lone atoms' binding, nearly all on metals, had a median error of 26% (0.53 eV; always guessing the measured median gives 15%), too strong in 21 of 26, with the right sign in 48 of 62 changes over 0.1 eV. Whether the flat cluster of six is the lower gave the observed wetting in 50 of 59 pairs, and wrongly said 'wets' in 9 and 'does not wet' in 0, while guessing that metals alone are wetted gets 50. No nitride, silica or passivated face was among these. The search can miss a form's lowest cluster, and the slab, its mesh or a sheet's cell can be too small. A search of twice the effort from another seed, on 25 random pairs whose surface mostly stays intact, ended over 0.1 eV lower for 8 of 129 structures and as much higher for 1 (by at most 1.2 eV, or 11% of that one's binding against free atoms). It found 6 forms that the first hadn't, and missed 3. With a denser mesh (and a metal one layer thicker) or a wider sheet, the binding per atom of 12 clusters of four against free atoms moved by at most 0.09 eV (2%). Heaped less flat moved by at most 0.11 eV (10% of its mean size), but for one case whose new search missed the lowest heap, by 2.0 eV."], "members": [{"member": "2 atoms", "note": "Its own record lists doubts.", "r²SCAN+rVV10": -0.37, "RPBE": -0.81, "PBEsol": -0.43}, {"member": "3 atoms", "note": "Its own record lists doubts.", "r²SCAN+rVV10": -0.47, "RPBE": -0.88, "PBEsol": -0.53}, {"member": "4 atoms", "note": "A reacted structure lies 2.0 eV lower in r²SCAN+rVV10. Its own record lists doubts.", "r²SCAN+rVV10": -0.42}, {"member": "5 atoms", "note": "A reacted structure lies 3.2 eV lower in r²SCAN+rVV10. Its own record lists doubts.", "r²SCAN+rVV10": -0.45, "RPBE": -0.81, "PBEsol": -0.5}, {"member": "6 atoms", "note": "A reacted structure lies 4.8 eV lower in r²SCAN+rVV10. Its own record lists doubts.", "r²SCAN+rVV10": -0.44, "RPBE": -0.77, "PBEsol": -0.47}], "agreement": {"margin": 0.04, "all methods": {"on_each_member's_sign": {"agree": 4, "disagree": 0}, "on_each_pair's_order": {"agree": 1, "disagree": 0, "too_close_to_tell": 5}}, "RPBE against r²SCAN+rVV10": {"on_each_member's_sign": {"agree": 4, "disagree": 0}, "on_each_pair's_order": {"agree": 1, "disagree": 0, "too_close_to_tell": 5}, "mean_difference": -0.385, "mean_absolute_difference_as_percent_of_the_mean_size": 89.0, "mean_absolute_difference_in_changes_between_members_as_percent_of_their_mean_size": 122.6}, "PBEsol against r²SCAN+rVV10": {"on_each_member's_sign": {"agree": 4, "disagree": 0}, "on_each_pair's_order": {"agree": 2, "disagree": 0, "too_close_to_tell": 4}, "mean_difference": -0.05, "mean_absolute_difference_as_percent_of_the_mean_size": 11.6, "mean_absolute_difference_in_changes_between_members_as_percent_of_their_mean_size": 32.3}}}]}